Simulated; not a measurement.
{"reaction": "MoF5 + SiH3 → MoF4 + SiH3F", "what": "Abstraction in the gas: SiH3 takes F from Mo.", "about": "One reaction of two uncharged molecules in the gas. The first is a precursor for atomic layer or chemical vapour deposition, a fragment of one or the product of its earlier exchanges, and the other a co-reactant, etchant, by-product or radical that it may meet. Such reactions run where doses overlap, and are only analogues of those on a surface. The reaction was listed by rule, so the same pair may react faster in another way, and its molecules may never have been made. Each is taken as a monomer, though some, such as BH3 and many of Al's, dimerise. Formulas show which atoms are joined, and no multiple bonds.", "method": {"program": "PySCF 2.15.1, in Gaussian basis sets with density fitting. Elements beyond Kr have scalar-relativistic core potentials, and lighter ones no relativity.", "search": "The learned potential OrbMol-v2 searched each molecule's shapes, conformers and spins. It sought the path from random guesses with the bonds half made, and by drawing the free molecules together, and followed each saddle down on both sides. Isomers of one complex are taken to interconvert freely.", "structures": "The lowest few forms of each molecule and the lowest path's saddles were relaxed in ωB97X-D3(BJ), in def2-TZVP with def2-SVP on C and H. So were that path's intermediates, and the reactants' complex and the deepest one where the potential binds them by over 34 kJ/mol, in one whole spin. That functional also gave the harmonic vibrations (by finite differences), the dipoles, the Mayer bond orders and the Hirshfeld charges, whose free atoms are spherical, spin-restricted Hartree–Fock ones.", "energies": "Single points on those structures in def2-TZVPD, with no counterpoise correction. ωB97M-V is the main method, and each molecule has the spin that is lowest in it. Open shells are unrestricted, and so is a singlet saddle, pair's complex or molecule with a partly filled d shell, where ωB97X-D3(BJ) finds that lower. Those states were tested for stability only in that functional, from which the others start. The d⁰ molecules of Cr, Ru and Os were tested too, unless a doubt says otherwise, but are taken as open shells only where all four functionals prefer that by 8 kJ/mol or more, since exact exchange favours it. Other singlet molecules are restricted and untested. r²SCAN has no exact exchange, and usually puts barriers too low. Spin–orbit coupling is left out, but for the levels of free O, OH and halogen atoms, which are from separate first-order PBE0 runs in our DFT code.", "CCSD(T)": "On restricted Hartree–Fock orbitals with a frozen core, in def2-TZVPP, plus MP2's change on going to def2-QZVPP. It isn't extrapolated to a complete basis. Transition metals' outer s and p shells, and the d shells of Ga to Br and In to I, are correlated in these valence bases with no counterpoise correction, which overbinds their saddles and complexes (by up to 26 kJ/mol, or 39%, in a few tests in MP2).", "thermal_terms": "Ideal gases at 1 bar, of rigid rotors with unscaled harmonic vibrations, each in one conformer. The entropy of modes under about 100 cm⁻¹ is damped by Grimme's formula. All the methods share these terms."}, "known_errors": ["Against measurements on small molecules, ωB97M-V missed three of our five marks. Its reaction enthalpies are off by 7 kJ/mol on average (8%) in 27 cases with no transition metal, which passed, and by 20 (24%) in 14 with one, which missed. Its 16 rates of abstraction are off threefold on average, which passed. Its 12 other rates are off twentyfold, and their changes between like cases by 106%, which missed. The worst are its only two of transition metals: Ti(NMe2)4 with NH3 is ten million times too slow, for no known reason, and Fe(CO)4 with H2, which changes spin, 20,000 times too fast. Its 20 activation energies are off by 7 kJ/mol (42%), which missed. In that order CCSD(T), which lacks that Ti case, is off by 6%, 16%, elevenfold, eightfold and 21%. Four more cases have no calculated rate. Nearly all the rates are of silanes and germanes, and none is of Mo, W, Ru, Rh or Ir, nor of an exchange between centres, a silylation, an addition to an oxo or a transfer of O.", "In 47 random cases with a rate, most of them small, a separate search from other random starts gave one over ten times higher in 1 (2%), by 300,000 times, and over ten times lower in 2.", "DFT refines only the potential's lowest saddle for a stage, unless that fails. "], "molecules": {"MoF5": {"spin": "doublet", "reacting_bonds": ["Mo–F 1.81 Å, order 0.96"], "charges_e": ["Mo +1.08"], "dipole_D": 0.73, "symmetry_number": 2}, "SiH3": {"spin": "doublet", "dipole_D": 0.01, "symmetry_number": 3}, "MoF4": {"spin": "triplet", "other_spins_over_it_kJ_mol": {"singlet, as one determinant that mixes spins (⟨S²⟩ is 0.99 in ωB97M-V), so the pure spin's gap can be twice this": {"ωB97M-V": 38.1, "PW6B95-D3(BJ)": 38.0, "PBE0-D3(BJ)": 41.0, "r²SCAN-D4": 48.9}}, "charges_e": ["Mo +1.01"], "dipole_D": 0.02, "symmetry_number": 12}, "SiH3F": {"spin": "singlet", "reacting_bonds": ["Si–F 1.61 Å, order 1.06"], "charges_e": ["Si +0.43"], "dipole_D": 1.32, "symmetry_number": 3}}, "reaction_enthalpy_at_298_K_kJ_mol": {"ωB97M-V": -249.8, "PW6B95-D3(BJ)": -238.9, "PBE0-D3(BJ)": -222.8, "r²SCAN-D4": -183.7, "CCSD(T)": -241.3, "range": "66.1 kJ/mol, 29% of their mean size", "signs": "agree"}, "of_which_zero_point_kJ_mol": 7.0, "reaction_entropy_at_298_K_J_mol_K": 2.2, "ωB97M-V_reaction_free_energy_at_1_bar_kJ_mol": {"100 °C": -250.5, "200 °C": -250.3, "300 °C": -249.9, "400 °C": -249.4}, "paths": [{"whole_spin": "triplet", "tries": 80, "path": "The lowest found, which DFT didn't confirm whole, so it has no rate. A lower one may exist.", "stages": [{"no_saddle_in_DFT": "On the potential the free reactants can fall together into the products' complex with no barrier. ωB97X-D3(BJ) single points at 16 places on that approach, from +8 to -312 kJ/mol over those molecules in their lowest spins, rise by 16 kJ/mol, so there may be a barrier of up to about that, but a search from their top found no saddle of this reaction."}], "lowest_complexes_found": [{"what": "the products' complex", "enthalpy_over_the_free_reactants_at_298_K_kJ_mol": {"ωB97M-V": -299.6, "PW6B95-D3(BJ)": -284.7, "PBE0-D3(BJ)": -265.5, "r²SCAN-D4": -234.1, "range": "65.5 kJ/mol, 24% of their mean size", "signs": "agree"}, "entropy_at_298_K_J_mol_K": -130.3, "parting": ["Mo–F 2.29 Å, order 0.18"], "forming": ["Si–F 1.65 Å, order 0.84"], "charge_on_the_first_reactants_atoms_e": -0.28, "spin_on_them": 1.99}]}], "run_times": ["search over shapes, conformers and spins, with the learned potential OrbMol-v2, 4 runs (4 to 6 atoms): 12 to 29 s each on 4 vCPUs (AMD EPYC, Intel Xeon).", "ωB97X-D3(BJ) relaxations and vibrations, and single points in four functionals, in PySCF, 2 runs (5 to 6 atoms): 743 to 1,001 s each on 16 vCPUs (AMD EPYC).", "ωB97X-D3(BJ) relaxations and vibrations, and single points in four functionals, in PySCF, 2 runs (4 to 5 atoms): 22 to 30 s each on 4 vCPUs (AMD EPYC).", "search for a reaction's path, with the learned potential OrbMol-v2 (10 atoms): 186 s on 16 vCPUs (AMD EPYC).", "ωB97X-D3(BJ) single points along a path, and a saddle search from its top, in PySCF (10 atoms): 5,111 s on 8 vCPUs (AMD EPYC).", "ωB97X-D3(BJ) relaxation of a complex, its vibrations, and single points in four functionals, in PySCF, 2 runs (10 atoms): 1,008 to 2,082 s each on 8 vCPUs (AMD EPYC).", "CCSD(T) in a triple-zeta basis, and MP2 in that and a quadruple-zeta one, in PySCF (6 atoms): 2,412 s on 16 vCPUs (AMD EPYC).", "CCSD(T) in a triple-zeta basis, and MP2 in that and a quadruple-zeta one, in PySCF, 2 runs (4 to 5 atoms): 16 to 18 s each on 4 vCPUs (AMD EPYC).", "CCSD(T) in a triple-zeta basis, and MP2 in that and a quadruple-zeta one, in PySCF (5 atoms): 1,399 s on 8 vCPUs (AMD EPYC)."]}